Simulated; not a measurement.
{"material": "Cmcm Fe₃Al₂Si₄(010) on Pm-3m CsPbF₃(100)", "family": "metals on semiconductors and insulators", "design": {"substrate": "CsPbF3", "film": "Fe3Al2Si4", "fit": 1}, "method": "One abrupt interface between two stoichiometric slabs in vacuum, at 0 K, with the film strained to the substrate. Indices are on the axes of each space group's standard setting. Each crystal was relaxed beforehand in r²SCAN+rVV10 in VASP. The learned potential PET-MAD ranked its faces and endings, and with D3 chose the arrangement, and but for magnetic metals and some other magnets set the film's thinning and inner displacements and each slab's far face, which DFT holds as they are. r²SCAN+rVV10 in our DFT code (PAW, 480 eV, dipole correction) relaxed up to 6 Å on each side of the interface, and the same atoms of each slab alone, for up to three pairs of endings. The values are those of the pair with the highest work of separation less the cost of its two cuts, which is the potential's less what the bare slabs gain in DFT. Band edges are those of the unstrained bulk crystals in HSE06, plus any spin–orbit shift, lined up by the atoms' potentials in each slab's middle, and followed to the interface along any field there. The spin–orbit shifts of CsPbF₃ are HSE06's own, on that build. They're how far the whole zone's edges move, against the mean potential, when the coupling is turned on.", "check_against_measurements": {"summary": "The barriers were compared with published measurements on 249 pairs, whatever face was measured and with a pair's two barriers related by its measured gap, and were 0.45 eV off for electrons and 0.53 for holes (root mean square), with the largest misses on wide gaps. Their differences between two substrates under one metal beat predicting none, though for electrons only narrowly without the gaps of over 5 eV, but those between two metals on one substrate didn't: they were 0.44 eV off against 0.38, though 70% of those measured at 0.2 eV or more had the right sign. The works were compared with those of 62 pairs, mostly from liquid drops on ceramics or glass and then raised by 28% (the median by which the solid metals' calculated surface energies exceed their liquids' measured surface tensions), and were 0.76 J/m² too high on average, most of all on nitrides, SiC and diamond, and their differences were worse than predicting none (1.04 against 0.54 J/m²). The dipole is unchecked. Where two metals' barriers were calculated to differ by 0.65 eV or more, the measured difference was typically a third of that, so a ranking of metals is the calculation's, and may not hold in real contacts. The 25 electron barriers that were calculated at 0.6 eV or less, with 1.5 eV or more for holes, were 0.5 eV too low on average. About a fifth of the library was added after this comparison: most of its magnets, ordered alloys and semimetals, every crystal of over 24 atoms, and those with Pr, Nd or a noble gas. Eleven electron barriers with those metals, seven of them Cr's, were then 0.77 eV off, or 0.43 without Cr on BN, which was 2.2 eV too low. Three more were stopped unfinished.", "properties": {"electron barrier": {"bar": "missed, with an error in a change of substrate of 0.63 eV, against a bar of 0.40 and 1.31 for predicting no change", "least_change_taken_as_resolved": "0.65 eV"}, "hole barrier": {"bar": "missed, with an error in a change of substrate of 0.80 eV, against a bar of 0.40 and 1.71 for predicting no change", "least_change_taken_as_resolved": "0.8 eV"}}, "failed": {"a barrier's change between two metals on one substrate": "an error of 0.44 eV, against a bar of 0.40 and 0.38 for predicting no change", "work of separation": "an error in a change of 1.04 J/m², against a bar of 0.45 and 0.54 for predicting no change"}}, "known_limit": "Against measurements of liquid metals on crystals with a gap, this method's works of separation did worse than predicting no change. They are those of ideal, clean faces, and can be many times the measured ones, above all on diamond, SiC and nitrides.", "warnings": ["Nothing tests how far the two crystals would react in time, or whether this interface could be grown. Other faces, endings or oxygen contents can give very different values."], "caution": "Some of these results are doubtful; see the notes after them.", "substrate": {"formula": "CsPbF3", "space_group": "Pm-3m", "lattice_lengths_A": [4.801, 4.801, 4.801], "face": "(100)", "cells_in_the_ending": 1, "outer_planes_before_relaxing": "PbF₂, CsF at 2.4 Å", "on_the_relaxed_bare_face": "each element's outermost atom lies at a depth of 0.0 Å for Pb, 0.4 Å for F and 2.3 Å for Cs", "hse06_gap_eV": 2.59, "r2scan_rvv10_gap_without_spin_orbit_coupling_eV": 3.04, "spin_orbit_coupling_included": true, "bare_ionisation_energy_eV": 4.75, "bare_electron_affinity_eV": 2.16}, "film": {"formula": "Fe3Al2Si4", "space_group": "Cmcm", "lattice_lengths_A": [3.621, 12.104, 9.961], "face": "(010)", "cells_in_the_ending": 1, "outer_planes_before_relaxing": "Al₂, Fe₃ at 1.1 Å, Si₂ at 1.5 Å, Si₂ at 2.3 Å", "on_the_relaxed_bare_face": "each element's outermost atom lies at a depth of 0.0 Å for Al, 1.1 Å for Fe and 1.4 Å for Si", "note": "The lattice lengths are the unstrained crystal's, and the bare levels the strained film's.", "bare_work_function_eV": 4.09}, "fit": "4 cells of Fe₃Al₂Si₄(010) on 6 of CsPbF₃(100), with [001] along [010], in 138.3 Å² and 264 atoms; the film is strained by −0.5% and −3.6% in the plane and +1.2% along its normal", "values": {"electron_barrier_eV": 1.96, "hole_barrier_eV": 0.63, "work_of_separation_J_per_m2": 1.51, "shortest_distance_across_A": 1.72, "interface_dipole_eV": -0.03}, "standard_errors": {}, "definitions": {"electron_barrier_eV": "The substrate's conduction edge less the Fermi level.", "hole_barrier_eV": "The Fermi level less the substrate's valence edge.", "work_of_separation_J_per_m2": "The energy to part the interface into two relaxed slabs, with the film still strained.", "shortest_distance_across_A": "The shortest distance between an atom of the substrate and one of the film.", "interface_dipole_eV": "How far joining raises the film's levels against the substrate's, from where a common vacuum level puts them."}, "search": ["the learned potential PET-MAD, with D3's dispersion, relaxed 48 placings of 6 pairs of endings, and has a work of separation of 1.54 J/m² for this one", "CsPbF₃ ends, before relaxing and in one cell of its face, in PbF₂, CsF at 2.4 Å", "Fe₃Al₂Si₄ ends, before relaxing and in one cell of its face, in Al₂, Fe₃ at 1.1 Å, Si₂ at 1.5 Å, Si₂ at 2.3 Å"], "other_endings": null, "bonding": "shortest distance across 1.72 Å (Al–F, the film's atom first); contacts within 1.17 times their covalent radii and 0.7 Å of both atoms' shortest: Al–F 5.1 per nm² at 1.72–1.76 Å, Fe–F 1.4 per nm² at 1.96–2.01 Å, Fe–Pb 4.3 per nm² at 2.58–2.70 Å, Al–Pb 0.7 per nm² at 3.01 Å", "structure": {"cell_A": [[9.603, 0.0, 0.0], [0.0, 14.404, 0.0], [0.0, 0.0, 44.8]], "symbols": "Cs F Pb F F Cs F Pb F F Cs F Pb F F Cs F Pb F F Cs F Pb F F Cs F Pb F F Cs F Pb F F Cs F Pb F F Cs F Pb F F Cs F Pb F F Cs F Pb F F Cs F Pb F F Cs F Pb F F Cs F Pb F F Cs F Pb F F Cs F Pb F F Cs F Pb F F Cs F Pb F F Cs F Pb F F Cs F Pb F F Cs F Pb F F Cs F Pb F F Cs F Pb F F Cs F Pb F F Si Si Al Al Fe Fe Fe Si Si Si Si Si Si Fe Fe Fe Al Al Si Si Al Al Fe Fe Fe Si Si Si Si Si Si Fe Fe Fe Al Al Si Si Al Al Fe Fe Fe Si Si Si Si Si Si Fe Fe Fe Al Al Si Si Al Al Fe Fe Fe Si Si Si Si Si Si Fe Fe Fe Al Al Si Si Al Al Fe Fe Fe Si Si Si Si Si Si Fe Fe Fe Al Al Si Si Al Al Fe Fe Fe Si Si Si Si Si Si Fe Fe Fe Al Al Si Si Al Al Fe Fe Fe Si Si Si Si Si Si Fe Fe Fe Al Al Si Si Al Al Fe Fe Fe Si Si Si Si Si Si Fe Fe Fe Al Al", "substrate_atoms": 120, "positions_from_the_learned_potential_A": [[0.02, 0.0, 7.02], [2.38, 2.4, 6.86], [2.43, 2.42, 9.16], [0.06, 2.37, 9.04], [2.35, 0.02, 9.05], [0.0, 0.0, 11.7], [2.4, 2.4, 11.7], [2.4, 2.4, 14.1], [0.0, 2.4, 14.1], [2.4, 0.0, 14.1], [0.0, 0.0, 16.5], [2.4, 2.4, 16.5], [2.4, 2.4, 18.9], [0.0, 2.4, 18.9], [2.4, 0.0, 18.9], [0.9, 0.05, 21.74], [2.51, 2.5, 21.28], [2.32, 3.06, 24.82], [8.89, 4.19, 24.16], [2.26, 0.19, 25.5], [0.02, 4.8, 7.02], [2.38, 7.2, 6.86], [2.43, 7.22, 9.16], [0.06, 7.17, 9.04], [2.35, 4.82, 9.05], [0.0, 4.8, 11.7], [2.4, 7.2, 11.7], [2.4, 7.2, 14.1], [0.0, 7.2, 14.1], [2.4, 4.8, 14.1], [0.0, 4.8, 16.5], [2.4, 7.2, 16.5], [2.4, 7.2, 18.9], [0.0, 7.2, 18.9], [2.4, 4.8, 18.9], [0.37, 4.79, 21.23], [2.35, 7.15, 21.29], [2.31, 7.29, 24.76], [8.75, 7.47, 24.17], [2.35, 5.11, 23.72], [0.02, 9.61, 7.02], [2.38, 12.0, 6.86], [2.43, 12.02, 9.16], [0.06, 11.97, 9.04], [2.35, 9.63, 9.05], [0.0, 9.6, 11.7], [2.4, 12.0, 11.7], [2.4, 12.0, 14.1], [0.0, 12.0, 14.1], [2.4, 9.6, 14.1], [0.0, 9.6, 16.5], [2.4, 12.0, 16.5], [2.4, 12.0, 18.9], [0.0, 12.0, 18.9], [2.4, 9.6, 18.9], [0.14, 9.34, 21.56], [2.73, 12.18, 21.27], [2.3, 11.62, 24.8], [8.98, 12.1, 21.78], [2.29, 9.51, 23.84], [4.82, 0.0, 7.02], [7.18, 2.4, 6.86], [7.24, 2.42, 9.16], [4.86, 2.37, 9.04], [7.15, 0.02, 9.05], [4.8, 0.0, 11.7], [7.2, 2.4, 11.7], [7.2, 2.4, 14.1], [4.8, 2.4, 14.1], [7.2, 0.0, 14.1], [4.8, 0.0, 16.5], [7.2, 2.4, 16.5], [7.2, 2.4, 18.9], [4.8, 2.4, 18.9], [7.2, 0.0, 18.9], [4.69, 14.33, 20.88], [7.39, 0.26, 21.95], [6.96, 1.85, 23.8], [5.37, 3.91, 24.18], [8.94, 0.22, 24.3], [4.82, 4.8, 7.02], [7.18, 7.2, 6.86], [7.24, 7.22, 9.16], [4.86, 7.17, 9.04], [7.15, 4.82, 9.05], [4.8, 4.8, 11.7], [7.2, 7.2, 11.7], [7.2, 7.2, 14.1], [4.8, 7.2, 14.1], [7.2, 4.8, 14.1], [4.8, 4.8, 16.5], [7.2, 7.2, 16.5], [7.2, 7.2, 18.9], [4.8, 7.2, 18.9], [7.2, 4.8, 18.9], [4.24, 4.82, 21.33], [7.56, 7.08, 21.44], [7.12, 5.8, 23.26], [5.49, 7.55, 24.16], [7.1, 4.03, 21.8], [4.82, 9.61, 7.02], [7.18, 12.0, 6.86], [7.24, 12.02, 9.16], [4.86, 11.97, 9.04], [7.15, 9.63, 9.05], [4.8, 9.6, 11.7], [7.2, 12.0, 11.7], [7.2, 12.0, 14.1], [4.8, 12.0, 14.1], [7.2, 9.6, 14.1], [4.8, 9.6, 16.5], [7.2, 12.0, 16.5], [7.2, 12.0, 18.9], [4.8, 12.0, 18.9], [7.2, 9.6, 18.9], [4.34, 9.61, 21.57], [6.2, 11.82, 21.28], [7.29, 12.6, 23.03], [5.48, 10.92, 24.16], [8.72, 10.79, 24.21], [2.32, 12.83, 37.94], [7.12, 12.83, 36.78], [0.87, 0.22, 36.81], [3.77, 0.23, 36.82], [2.32, 12.83, 35.6], [5.94, 0.22, 35.54], [8.3, 0.23, 35.53], [4.58, 12.83, 35.23], [0.06, 12.83, 35.22], [7.12, 2.03, 34.44], [2.32, 0.23, 34.27], [4.85, 0.23, 33.52], [9.39, 0.22, 33.52], [3.51, 12.83, 33.13], [1.13, 12.83, 33.12], [7.12, 0.23, 33.08], [8.48, 12.81, 32.04], [5.76, 12.85, 32.04], [2.32, 0.23, 31.89], [7.12, 0.23, 30.74], [0.97, 2.03, 30.6], [3.68, 2.03, 30.6], [2.32, 0.24, 29.54], [5.94, 2.03, 29.49], [8.31, 2.02, 29.49], [4.59, 0.23, 29.09], [0.04, 0.23, 29.1], [7.1, 0.25, 28.35], [2.33, 12.82, 28.07], [4.85, 12.82, 27.4], [9.4, 12.81, 27.41], [3.49, 0.21, 27.08], [1.17, 0.21, 27.13], [7.14, 2.09, 26.98], [8.47, 0.17, 25.97], [5.77, 0.18, 25.88], [2.32, 2.02, 37.94], [7.12, 2.03, 36.78], [0.87, 3.83, 36.81], [3.77, 3.83, 36.82], [2.32, 2.03, 35.6], [5.94, 3.83, 35.54], [8.3, 3.83, 35.53], [4.58, 2.03, 35.23], [0.06, 2.03, 35.22], [7.12, 5.63, 34.44], [2.32, 3.83, 34.27], [4.85, 3.83, 33.52], [9.39, 3.82, 33.52], [3.51, 2.03, 33.13], [1.13, 2.03, 33.12], [7.12, 3.83, 33.08], [8.48, 2.01, 32.04], [5.76, 2.04, 32.04], [2.32, 3.83, 31.89], [7.12, 3.83, 30.76], [0.97, 5.63, 30.61], [3.67, 5.63, 30.61], [2.32, 3.83, 29.58], [5.93, 5.63, 29.52], [8.31, 5.63, 29.51], [4.6, 3.83, 29.13], [0.05, 3.83, 29.12], [7.13, 3.84, 28.4], [2.33, 2.03, 28.04], [4.85, 2.03, 27.37], [9.41, 2.03, 27.38], [3.5, 3.83, 27.16], [1.14, 3.83, 27.16], [7.12, 5.64, 27.04], [8.58, 3.88, 25.86], [5.67, 3.89, 25.92], [2.32, 5.63, 37.94], [7.12, 5.63, 36.78], [0.87, 7.43, 36.81], [3.77, 7.43, 36.82], [2.32, 5.63, 35.6], [5.94, 7.43, 35.54], [8.3, 7.43, 35.53], [4.58, 5.63, 35.23], [0.06, 5.63, 35.22], [7.12, 9.23, 34.44], [2.32, 7.43, 34.27], [4.85, 7.43, 33.52], [9.39, 7.42, 33.52], [3.51, 5.63, 33.13], [1.13, 5.63, 33.12], [7.12, 7.43, 33.08], [8.48, 5.61, 32.04], [5.76, 5.64, 32.04], [2.32, 7.43, 31.89], [7.12, 7.43, 30.76], [0.97, 9.23, 30.61], [3.67, 9.23, 30.62], [2.32, 7.43, 29.59], [5.93, 9.23, 29.54], [8.31, 9.22, 29.54], [4.59, 7.43, 29.14], [0.05, 7.43, 29.14], [7.12, 7.43, 28.4], [2.32, 5.64, 28.0], [4.84, 5.65, 27.4], [9.39, 5.64, 27.4], [3.52, 7.44, 27.16], [1.12, 7.43, 27.16], [7.12, 9.24, 27.1], [8.52, 7.48, 25.91], [5.7, 7.49, 25.89], [2.32, 9.23, 37.94], [7.12, 9.23, 36.78], [0.87, 11.03, 36.81], [3.77, 11.03, 36.82], [2.32, 9.23, 35.6], [5.94, 11.03, 35.54], [8.3, 11.03, 35.53], [4.58, 9.23, 35.23], [0.06, 9.23, 35.22], [7.12, 12.83, 34.44], [2.32, 11.03, 34.27], [4.85, 11.04, 33.52], [9.39, 11.02, 33.52], [3.51, 9.23, 33.13], [1.13, 9.23, 33.12], [7.12, 11.03, 33.08], [8.48, 9.21, 32.04], [5.76, 9.24, 32.04], [2.32, 11.03, 31.89], [7.12, 11.03, 30.78], [0.97, 12.84, 30.61], [3.67, 12.84, 30.61], [2.32, 11.02, 29.6], [5.93, 12.85, 29.52], [8.31, 12.84, 29.52], [4.59, 11.04, 29.16], [0.04, 11.03, 29.16], [7.12, 11.03, 28.44], [2.32, 9.23, 28.0], [4.84, 9.25, 27.43], [9.4, 9.24, 27.43], [3.5, 11.04, 27.18], [1.14, 11.04, 27.19], [7.13, 12.78, 27.07], [8.53, 10.97, 25.91], [5.69, 10.99, 25.87]], "relaxed_positions_A": [[0.02, 0.0, 7.02], [2.38, 2.4, 6.86], [2.43, 2.42, 9.16], [0.06, 2.37, 9.04], [2.35, 0.02, 9.05], [0.0, 0.0, 11.7], [2.4, 2.4, 11.7], [2.4, 2.4, 14.1], [0.0, 2.4, 14.1], [2.4, 0.0, 14.1], [0.0, 0.0, 16.5], [2.4, 2.4, 16.5], [2.4, 2.4, 18.9], [0.0, 2.4, 18.9], [2.4, 0.0, 18.9], [0.75, 0.06, 21.51], [2.5, 2.52, 21.27], [2.33, 3.23, 24.83], [8.9, 4.29, 24.14], [2.26, 0.23, 25.53], [0.02, 4.8, 7.02], [2.38, 7.2, 6.86], [2.43, 7.22, 9.16], [0.06, 7.17, 9.04], [2.35, 4.82, 9.05], [0.0, 4.8, 11.7], [2.4, 7.2, 11.7], [2.4, 7.2, 14.1], [0.0, 7.2, 14.1], [2.4, 4.8, 14.1], [0.0, 4.8, 16.5], [2.4, 7.2, 16.5], [2.4, 7.2, 18.9], [0.0, 7.2, 18.9], [2.4, 4.8, 18.9], [0.37, 4.8, 21.16], [2.38, 7.15, 21.29], [2.32, 7.34, 24.9], [8.74, 7.43, 24.17], [2.38, 5.37, 23.73], [0.02, 9.61, 7.02], [2.38, 12.0, 6.86], [2.43, 12.02, 9.16], [0.06, 11.97, 9.04], [2.35, 9.63, 9.05], [0.0, 9.6, 11.7], [2.4, 12.0, 11.7], [2.4, 12.0, 14.1], [0.0, 12.0, 14.1], [2.4, 9.6, 14.1], [0.0, 9.6, 16.5], [2.4, 12.0, 16.5], [2.4, 12.0, 18.9], [0.0, 12.0, 18.9], [2.4, 9.6, 18.9], [0.19, 9.39, 21.41], [2.66, 12.15, 21.27], [2.31, 11.47, 24.79], [8.88, 12.07, 21.66], [2.3, 9.31, 23.74], [4.82, 0.0, 7.02], [7.18, 2.4, 6.86], [7.24, 2.42, 9.16], [4.86, 2.37, 9.04], [7.15, 0.02, 9.05], [4.8, 0.0, 11.7], [7.2, 2.4, 11.7], [7.2, 2.4, 14.1], [4.8, 2.4, 14.1], [7.2, 0.0, 14.1], [4.8, 0.0, 16.5], [7.2, 2.4, 16.5], [7.2, 2.4, 18.9], [4.8, 2.4, 18.9], [7.2, 0.0, 18.9], [4.6, 14.34, 20.91], [7.39, 0.3, 21.88], [6.95, 1.86, 23.64], [5.38, 3.93, 24.19], [8.9, 0.24, 24.27], [4.82, 4.8, 7.02], [7.18, 7.2, 6.86], [7.24, 7.22, 9.16], [4.86, 7.17, 9.04], [7.15, 4.82, 9.05], [4.8, 4.8, 11.7], [7.2, 7.2, 11.7], [7.2, 7.2, 14.1], [4.8, 7.2, 14.1], [7.2, 4.8, 14.1], [4.8, 4.8, 16.5], [7.2, 7.2, 16.5], [7.2, 7.2, 18.9], [4.8, 7.2, 18.9], [7.2, 4.8, 18.9], [4.26, 4.81, 21.25], [7.73, 7.01, 21.4], [7.12, 5.8, 23.19], [5.47, 7.55, 24.16], [7.09, 3.92, 21.81], [4.82, 9.61, 7.02], [7.18, 12.0, 6.86], [7.24, 12.02, 9.16], [4.86, 11.97, 9.04], [7.15, 9.63, 9.05], [4.8, 9.6, 11.7], [7.2, 12.0, 11.7], [7.2, 12.0, 14.1], [4.8, 12.0, 14.1], [7.2, 9.6, 14.1], [4.8, 9.6, 16.5], [7.2, 12.0, 16.5], [7.2, 12.0, 18.9], [4.8, 12.0, 18.9], [7.2, 9.6, 18.9], [4.35, 9.62, 21.45], [6.12, 11.86, 21.3], [7.28, 12.61, 22.99], [5.54, 10.87, 24.13], [8.71, 10.78, 24.17], [2.32, 12.83, 38.01], [7.13, 12.83, 36.84], [0.88, 0.22, 36.88], [3.77, 0.23, 36.89], [2.32, 12.83, 35.66], [5.95, 0.22, 35.6], [8.31, 0.23, 35.6], [4.58, 12.83, 35.29], [0.06, 12.83, 35.29], [7.12, 2.03, 34.51], [2.32, 0.23, 34.33], [4.85, 0.23, 33.59], [9.4, 0.22, 33.58], [3.51, 12.83, 33.19], [1.14, 12.83, 33.19], [7.12, 0.23, 33.14], [8.49, 12.81, 32.1], [5.76, 12.84, 32.1], [2.32, 0.23, 31.95], [7.12, 0.22, 30.79], [0.97, 2.03, 30.63], [3.68, 2.03, 30.63], [2.32, 0.22, 29.52], [5.93, 2.02, 29.53], [8.32, 2.02, 29.53], [4.59, 0.22, 29.1], [0.04, 0.22, 29.12], [7.1, 0.23, 28.35], [2.33, 12.77, 28.05], [4.87, 12.8, 27.36], [9.39, 12.78, 27.39], [3.47, 0.22, 27.13], [1.19, 0.22, 27.17], [7.14, 2.09, 27.03], [8.47, 0.17, 25.95], [5.75, 0.19, 25.83], [2.32, 2.02, 38.01], [7.13, 2.03, 36.84], [0.88, 3.82, 36.88], [3.77, 3.83, 36.89], [2.32, 2.03, 35.66], [5.95, 3.82, 35.6], [8.31, 3.83, 35.6], [4.58, 2.03, 35.29], [0.06, 2.02, 35.29], [7.12, 5.63, 34.51], [2.32, 3.83, 34.33], [4.85, 3.83, 33.59], [9.4, 3.82, 33.58], [3.51, 2.03, 33.19], [1.14, 2.02, 33.19], [7.12, 3.83, 33.14], [8.49, 2.01, 32.1], [5.76, 2.04, 32.1], [2.32, 3.83, 31.95], [7.12, 3.83, 30.81], [0.96, 5.63, 30.65], [3.68, 5.62, 30.65], [2.32, 3.86, 29.62], [5.93, 5.64, 29.55], [8.31, 5.63, 29.55], [4.58, 3.83, 29.13], [0.07, 3.83, 29.13], [7.13, 3.84, 28.43], [2.33, 2.07, 28.09], [4.87, 2.03, 27.37], [9.39, 2.04, 27.38], [3.51, 3.82, 27.18], [1.13, 3.82, 27.17], [7.12, 5.63, 27.09], [8.57, 3.9, 25.82], [5.7, 3.9, 25.91], [2.32, 5.62, 38.01], [7.13, 5.63, 36.84], [0.88, 7.43, 36.88], [3.77, 7.43, 36.89], [2.32, 5.63, 35.66], [5.95, 7.43, 35.6], [8.31, 7.43, 35.6], [4.58, 5.63, 35.29], [0.06, 5.63, 35.29], [7.12, 9.23, 34.51], [2.32, 7.43, 34.33], [4.85, 7.43, 33.59], [9.4, 7.42, 33.58], [3.51, 5.63, 33.19], [1.14, 5.63, 33.19], [7.12, 7.43, 33.14], [8.49, 5.61, 32.1], [5.76, 5.64, 32.1], [2.32, 7.43, 31.95], [7.12, 7.43, 30.82], [0.97, 9.22, 30.65], [3.68, 9.23, 30.65], [2.32, 7.41, 29.6], [5.93, 9.23, 29.58], [8.32, 9.22, 29.58], [4.58, 7.43, 29.16], [0.07, 7.42, 29.16], [7.12, 7.43, 28.43], [2.32, 5.64, 27.98], [4.87, 5.65, 27.41], [9.37, 5.64, 27.41], [3.54, 7.46, 27.17], [1.1, 7.45, 27.17], [7.12, 9.25, 27.14], [8.49, 7.48, 25.89], [5.74, 7.5, 25.88], [2.32, 9.23, 38.01], [7.13, 9.23, 36.84], [0.88, 11.03, 36.88], [3.77, 11.03, 36.89], [2.32, 9.23, 35.66], [5.95, 11.03, 35.6], [8.31, 11.03, 35.6], [4.58, 9.23, 35.29], [0.06, 9.23, 35.29], [7.12, 12.83, 34.51], [2.32, 11.03, 34.33], [4.85, 11.03, 33.59], [9.4, 11.02, 33.58], [3.51, 9.23, 33.19], [1.14, 9.23, 33.19], [7.12, 11.03, 33.14], [8.49, 9.21, 32.1], [5.76, 9.24, 32.1], [2.32, 11.03, 31.95], [7.12, 11.03, 30.83], [0.97, 12.83, 30.64], [3.68, 12.83, 30.64], [2.32, 11.02, 29.63], [5.93, 12.84, 29.54], [8.32, 12.83, 29.55], [4.57, 11.03, 29.14], [0.07, 11.02, 29.16], [7.12, 11.02, 28.47], [2.32, 9.22, 28.06], [4.89, 9.24, 27.45], [9.36, 9.23, 27.45], [3.52, 11.01, 27.16], [1.13, 11.0, 27.17], [7.13, 12.77, 27.1], [8.53, 10.95, 25.87], [5.71, 10.95, 25.84]], "largest_force_eV_per_A": 0.07}, "notes_on_the_results": {"warnings": ["The slab of CsPbF₃ carries a field, by which its levels are put 0.13 eV higher at the interface than in its middle. The values are less sure for that.", "The joined cell has rearranged, moving an atom of F in CsPbF₃ by 2.2 Å, and another search could end elsewhere.", "The crystals have begun to react or mix, and the values include that. These atoms have lost at least half of their shortest bonds to their own crystal, and are bonded to the other: 3 Pb of CsPbF₃ (from F to Fe), 5 F of CsPbF₃ (from Pb to Al) and 1 F of CsPbF₃ (from Pb to Fe).", "The comparison with measurements had no search of the whole zone, and took every spin–orbit shift from r²SCAN, so it doesn't test how the edges of CsPbF₃ are found here."], "why_null": "Values of other_endings that aren't known to be sound are left out."}, "run_times": ["structure search with the learned potential PET-MAD and D3 (264 atoms): 650 s on 16 vCPUs (Intel Xeon).", "r²SCAN+rVV10 potentials and edges of a bulk crystal in our DFT code (5 atoms): 5 s on 16 vCPUs (AMD EPYC).", "HSE06 band edges of a bulk crystal in our DFT code (5 atoms): 5 s on 16 vCPUs (AMD EPYC).", "r²SCAN+rVV10 relaxation of a slab in our DFT code, 8 runs (120 to 264 atoms): 133 to 3,817 s each on 16 vCPUs (Intel Xeon).", "r²SCAN+rVV10 single point of a slab in our DFT code, 3 runs (264 atoms): 226 to 344 s each on 60 vCPUs (AMD EPYC, Intel Xeon).", "r²SCAN+rVV10 single point of a slab in our DFT code, 4 runs (120 to 144 atoms): 167 to 216 s each on 16 vCPUs (Intel Xeon).", "HSE06 band edges of CsPbF₃, at listed points and over the zone, in our DFT code (5 atoms): 9 s on 16 vCPUs (AMD EPYC).", "HSE06 band edges of CsPbF₃ over the zone, without and with spin–orbit coupling, each started from r²SCAN, in our DFT code (5 atoms): 24 s on 16 vCPUs (Intel Xeon)."]}